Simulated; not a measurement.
{"series": "Paramagnetic pairs with a vacancy of O in β-Ga₂O₃, at the charge +1", "what_changes": "its partner (a small v is a vacancy)", "about": "These values are gathered from the members' own records, and the series may have further members that aren't given here. A pair of members is compared in the methods that have both. The methods disagree on it if two put it in opposite orders, each by more than any stated margin, and it's otherwise too close to tell if one is within that margin. Signs are counted likewise. A percentage is null where the mean size is within the margin. Agreement between methods doesn't show that they're right.", "quantities": [{"quantity": "the principal hyperfine coupling of ⁶⁹Ga, for the shell and along the axis where it's largest in HSE06, in MHz", "methods_and_checks": ["These are calculated by DFT in VASP, in HSE06, a dielectric-dependent PBE0, r²SCAN and PBEsol, all at HSE06's static structure, with no spin–orbit coupling. Even in the hybrids, a small isotropic part can be off by tens of per cent or more for that reason, as each record's tests on radicals show. Each cell has one k-point. For the same spin density a coupling goes as 1/S. Against measured couplings, HSE06's median error in size was 7% for nuclei other than transition-metal guests' own, which passed our check, and 39% for those, which missed it: d³ and d⁵ ions were too small, and the d⁷ and d⁸ ions of Co, Ni and Cu too large."], "members": [{"member": "C_O, S = 1/2", "note": "on site 1 of O's 3 kinds (3 Ga at a mean 1.91 Å in the crystal) and site 2 of O's 3 kinds (4 Ga at a mean 2.01 Å in the crystal); never the lowest charge", "HSE06": -210.0, "DD-PBE0": -212.0, "r²SCAN": -221.0, "PBEsol": -196.0}, {"member": "In_Ga, S = 1/2", "note": "on site 1 of Ga's 2 kinds (4 O at a mean 1.84 Å in the crystal) and site 1 of O's 3 kinds (3 Ga at a mean 1.91 Å in the crystal); never the lowest charge", "HSE06": 64.2, "DD-PBE0": 61.8, "r²SCAN": 71.5, "PBEsol": 97.6}, {"member": "Li_Ga, S = 1/2", "note": "on site 1 of Ga's 2 kinds (4 O at a mean 1.84 Å in the crystal) and site 1 of O's 3 kinds (3 Ga at a mean 1.91 Å in the crystal)", "HSE06": -78.7, "DD-PBE0": -78.4, "r²SCAN": -79.6, "PBEsol": -68.5}, {"member": "S_O, S = 1/2", "note": "on site 1 of O's 3 kinds (3 Ga at a mean 1.91 Å in the crystal) and site 1 of O's 3 kinds (3 Ga at a mean 1.91 Å in the crystal); never the lowest charge", "HSE06": 2256.0, "DD-PBE0": 2269.0, "r²SCAN": 2280.0, "PBEsol": 2010.0}, {"member": "v_O, S = 1/2", "note": "on site 1 of O's 3 kinds (3 Ga at a mean 1.91 Å in the crystal) and site 3 of O's 3 kinds (3 Ga at a mean 1.87 Å in the crystal); never the lowest charge", "HSE06": 937.0, "DD-PBE0": 940.0, "r²SCAN": 995.0, "PBEsol": 888.0}], "agreement": {"margin": 1.0, "all methods": {"on_each_member's_sign": {"agree": 5, "disagree": 0}, "on_each_pair's_order": {"agree": 10, "disagree": 0}}, "DD-PBE0 against HSE06": {"on_each_member's_sign": {"agree": 5, "disagree": 0}, "on_each_pair's_order": {"agree": 10, "disagree": 0}, "mean_difference": 2.38, "mean_absolute_difference_as_percent_of_the_mean_size": 0.6, "mean_absolute_difference_in_changes_between_members_as_percent_of_their_mean_size": 0.6}, "r²SCAN against HSE06": {"on_each_member's_sign": {"agree": 5, "disagree": 0}, "on_each_pair's_order": {"agree": 10, "disagree": 0}, "mean_difference": 15.5, "mean_absolute_difference_as_percent_of_the_mean_size": 2.9, "mean_absolute_difference_in_changes_between_members_as_percent_of_their_mean_size": 2.7}, "PBEsol against HSE06": {"on_each_member's_sign": {"agree": 5, "disagree": 0}, "on_each_pair's_order": {"agree": 10, "disagree": 0}, "mean_difference": -47.5, "mean_absolute_difference_as_percent_of_the_mean_size": 9.9, "mean_absolute_difference_in_changes_between_members_as_percent_of_their_mean_size": 10.5}}}, {"quantity": "the principal hyperfine coupling of ¹⁷O, for the shell and along the axis where it's largest in HSE06, in MHz", "methods_and_checks": ["These are calculated by DFT in VASP, in HSE06, a dielectric-dependent PBE0, r²SCAN and PBEsol, all at HSE06's static structure, with no spin–orbit coupling. Even in the hybrids, a small isotropic part can be off by tens of per cent or more for that reason, as each record's tests on radicals show. Each cell has one k-point. For the same spin density a coupling goes as 1/S. Against measured couplings, HSE06's median error in size was 7% for nuclei other than transition-metal guests' own, which passed our check, and 39% for those, which missed it: d³ and d⁵ ions were too small, and the d⁷ and d⁸ ions of Co, Ni and Cu too large."], "members": [{"member": "C_O, S = 1/2", "note": "on site 1 of O's 3 kinds (3 Ga at a mean 1.91 Å in the crystal) and site 2 of O's 3 kinds (4 Ga at a mean 2.01 Å in the crystal); never the lowest charge", "HSE06": -34.0, "DD-PBE0": -34.0, "r²SCAN": -34.6, "PBEsol": -34.5}, {"member": "In_Ga, S = 1/2", "note": "on site 1 of Ga's 2 kinds (4 O at a mean 1.84 Å in the crystal) and site 1 of O's 3 kinds (3 Ga at a mean 1.91 Å in the crystal); never the lowest charge", "HSE06": -52.3, "DD-PBE0": -52.6, "r²SCAN": -52.5, "PBEsol": -48.0}, {"member": "Li_Ga, S = 1/2", "note": "on site 1 of Ga's 2 kinds (4 O at a mean 1.84 Å in the crystal) and site 1 of O's 3 kinds (3 Ga at a mean 1.91 Å in the crystal)", "HSE06": -308.0, "DD-PBE0": -313.0, "r²SCAN": -327.0, "PBEsol": -209.0}, {"member": "S_O, S = 1/2", "note": "on site 1 of O's 3 kinds (3 Ga at a mean 1.91 Å in the crystal) and site 1 of O's 3 kinds (3 Ga at a mean 1.91 Å in the crystal); never the lowest charge", "HSE06": -78.9, "DD-PBE0": -79.4, "r²SCAN": -80.5, "PBEsol": -72.1}, {"member": "v_O, S = 1/2", "note": "on site 1 of O's 3 kinds (3 Ga at a mean 1.91 Å in the crystal) and site 3 of O's 3 kinds (3 Ga at a mean 1.87 Å in the crystal); never the lowest charge", "HSE06": -44.9, "DD-PBE0": -44.7, "r²SCAN": -46.7, "PBEsol": -51.2}], "agreement": {"margin": 1.0, "all methods": {"on_each_member's_sign": {"agree": 5, "disagree": 0}, "on_each_pair's_order": {"agree": 9, "disagree": 1}}, "DD-PBE0 against HSE06": {"on_each_member's_sign": {"agree": 5, "disagree": 0}, "on_each_pair's_order": {"agree": 10, "disagree": 0}, "mean_difference": -1.12, "mean_absolute_difference_as_percent_of_the_mean_size": 1.2, "mean_absolute_difference_in_changes_between_members_as_percent_of_their_mean_size": 1.9}, "r²SCAN against HSE06": {"on_each_member's_sign": {"agree": 5, "disagree": 0}, "on_each_pair's_order": {"agree": 10, "disagree": 0}, "mean_difference": -4.64, "mean_absolute_difference_as_percent_of_the_mean_size": 4.5, "mean_absolute_difference_in_changes_between_members_as_percent_of_their_mean_size": 6.7}, "PBEsol against HSE06": {"on_each_member's_sign": {"agree": 5, "disagree": 0}, "on_each_pair's_order": {"agree": 9, "disagree": 1}, "mean_difference": 20.7, "mean_absolute_difference_as_percent_of_the_mean_size": 22.6, "mean_absolute_difference_in_changes_between_members_as_percent_of_their_mean_size": 37.4}}}]}